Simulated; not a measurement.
{"formula": "HfRhIn", "space_group": "P-62m", "property": "orbital make-up of the electronic states", "method": {"name": "r²SCAN, with Löwdin's projections of the states", "program": "our DFT code", "known_error": "In our tests on 61 crystals, our DFT code and VASP agreed within 0.05 eV on a centre and 1 point on a share nine times in ten, but another choice of orbitals often changes a share by 10 to 60% of itself, and typically moves a centre by 0.1 eV, or by 0.3 for an early metal's d and 0.7 for a metal's p."}, "notes": ["Our DFT code projects the states on free atoms' orbitals, made orthogonal by Löwdin's method, and our own script averages over energy, so counts and shares are approximate.", "A shell's centre is the mean energy of the middle 80% of its filled states, over all its element's atoms, and its marks are the means around their 10% and 90% points. Its count includes its share of the bonds, so a formally empty shell has one too.", "Energies are from the Fermi level, and states are counted down to −12 eV, or −17 for Hf 5d, In 5s and In 5p. A shell may have gaps between its marks, so its centre is a mean and needn't be a level. Weight in a distant band can pull a mark far out, and the centre too.", "Densities of states are of both spins, and are converged to about 5%, except beside narrow peaks and in dips. Those at the Fermi level are averaged over about 0.1 eV, so beside a steep edge they take in its tail.", "The rest of the states lies in shells that aren't named, such as most elements' outer s, or in no orbital, as between the atoms. Most metals' empty p shells aren't projected on, so their neighbours' counts and shares take in part of that weight.", "These states are calculated without spin–orbit coupling, which would split Hf 5d and In 5p."], "caution": "The crystal's structure or ground state is in some doubt; see the notes after the results.", "values": {"filled_shells": {"Hf 5d": {"electrons_per_atom": 2.9, "centre_eV": -2.39, "lower_mark_eV": -5.4, "upper_mark_eV": -0.4}, "Rh 4d": {"electrons_per_atom": 8.3, "centre_eV": -2.72, "lower_mark_eV": -4.1, "upper_mark_eV": -1.4}, "In 5s": {"electrons_per_atom": 1.0, "centre_eV": -6.43, "lower_mark_eV": -8.4, "upper_mark_eV": -2.5}, "In 5p": {"electrons_per_atom": 2.3, "centre_eV": -2.99, "lower_mark_eV": -6.3, "upper_mark_eV": -0.5}}, "states_at_the_fermi_level_per_eV_per_atom": 0.46, "mean_states_per_eV_per_atom_in_ranges_from_the_fermi_level": {"−1.5 to 0 eV": 0.61, "−0.3 to 0 eV": 0.7, "0 to 0.3 eV": 0.38, "0 to 1.5 eV": 0.45}, "shares_at_the_fermi_level_percent": {"Hf 5d": 38, "Rh 4d": 30, "In 5p": 24, "In 5s": 1, "the rest": 7}, "states_at_the_fermi_level_per_eV_per_atom_of_its_element": {"Hf 5d": 0.53, "Rh 4d": 0.41, "In 5s": 0.017, "In 5p": 0.33}}, "structure": {"cell": {"a": 7.636, "c": 3.28}, "sites": [["Hf", "3f", 0.3903, 0, 0], ["Rh", "1a", 0, 0, 0], ["Rh", "2d", "1/3", "2/3", 0.5], ["In", "3g", 0.7218, 0, 0.5]], "relaxed_in": "r²SCAN", "starting_structure": "a guess, made by putting other elements into a known structure and scaling its cell"}, "ground_state": {"method": "r²SCAN", "program": "our DFT code", "energy_above_hull_meV_per_atom": 46, "magnetic_order": "ferromagnetic", "kind_of_order_is_decided_in_this_method": false}, "notes_on_the_results": {"notes": ["Within 1.5 eV of the Fermi level the density of states, per eV and atom and averaged over about 0.1 eV, is highest (0.83) at −0.25 eV. It stays above half of that from −1.13 to +0.13 eV. Within 1.5 eV of the Fermi level it is lowest (0.27) at +1.45 eV.", "The remaining notes are on the crystal's structure and ground state.", "The crystal's relaxation moved far from the starting structure.", "The magnetic order is undecided, since the lowest states are too close to rank with confidence. DFT often gives a metal weak moments that the real one lacks, so this one's may not be real."]}, "run_times": {"this_property": ["Our DFT code, r²SCAN single point with density of states (9 atoms, 396 k-points, 2,000-point k-mesh for the density of states, spin-polarised): 53 s on 16 vCPUs (AMD EPYC)."]}}